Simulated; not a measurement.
{"reaction": "Sn(N(CH3)2)4 + OH → Sn(CH3NCH2)(N(CH3)2)3 + H2O", "what": "Abstraction in the gas: OH takes H from C.", "about": "One reaction of two uncharged molecules in the gas. The first is a precursor for atomic layer or chemical vapour deposition, a fragment of one or the product of its earlier exchanges, and the other a co-reactant, etchant, by-product or radical that it may meet. Such reactions run where doses overlap, and are only analogues of those on a surface. The reaction was listed by rule, so the same pair may react faster in another way, and its molecules may never have been made. Each is taken as a monomer, though some, such as BH3 and many of Al's, dimerise. Formulas show which atoms are joined, and no multiple bonds.", "method": {"program": "PySCF 2.15.1, in Gaussian basis sets with density fitting. Elements beyond Kr have scalar-relativistic core potentials, and lighter ones no relativity.", "search": "The learned potential OrbMol-v2 searched each molecule's shapes, conformers and spins. It sought the path from random guesses with the bonds half made, and by drawing the free molecules together, and followed each saddle down on both sides. Isomers of one complex are taken to interconvert freely.", "structures": "The lowest few forms of each molecule and the lowest path's saddles were relaxed in ωB97X-D3(BJ), in def2-TZVP with def2-SVP on C and H. So were that path's intermediates, and the reactants' complex and the deepest one where the potential binds them by over 34 kJ/mol, in one whole spin. That functional also gave the harmonic vibrations (by finite differences), the dipoles, the Mayer bond orders and the Hirshfeld charges, whose free atoms are spherical, spin-restricted Hartree–Fock ones.", "energies": "Single points on those structures in def2-TZVPD, with no counterpoise correction. ωB97M-V is the main method, and each molecule has the spin that is lowest in it. Open shells are unrestricted, and so is a singlet saddle, pair's complex or molecule with a partly filled d shell, where ωB97X-D3(BJ) finds that lower. Those states were tested for stability only in that functional, from which the others start. The d⁰ molecules of Cr, Ru and Os were tested too, unless a doubt says otherwise, but are taken as open shells only where all four functionals prefer that by 8 kJ/mol or more, since exact exchange favours it. Other singlet molecules are restricted and untested. r²SCAN has no exact exchange, and usually puts barriers too low. Spin–orbit coupling is left out, but for the levels of free O, OH and halogen atoms, which are from separate first-order PBE0 runs in our DFT code.", "thermal_terms": "Ideal gases at 1 bar, of rigid rotors with unscaled harmonic vibrations, each in one conformer. The entropy of modes under about 100 cm⁻¹ is damped by Grimme's formula. All the methods share these terms.", "rates": "Transition-state theory from the free reactants over each saddle, with Eckart's tunnelling. That is in series with their meeting, as hard spheres 5 Å across, and with the products' parting, by detailed balance with such a meeting (or for a single product, with its falling apart at kT/h). They're forward rates, in the limit of high pressure, with any complex in a steady state. An error of 10 kJ/mol changes one eightfold at 300 °C. The shared entropies' error can be tenfold too, and isn't in the spread."}, "known_errors": ["Against measurements on small molecules, ωB97M-V missed three of our five marks. Its reaction enthalpies are off by 7 kJ/mol on average (8%) in 27 cases with no transition metal, which passed, and by 20 (24%) in 14 with one, which missed. Its 16 rates of abstraction are off threefold on average, which passed. Its 12 other rates are off twentyfold, and their changes between like cases by 106%, which missed. The worst are its only two of transition metals: Ti(NMe2)4 with NH3 is ten million times too slow, for no known reason, and Fe(CO)4 with H2, which changes spin, 20,000 times too fast. Its 20 activation energies are off by 7 kJ/mol (42%), which missed. In that order CCSD(T), which lacks that Ti case, is off by 6%, 16%, elevenfold, eightfold and 21%. Four more cases have no calculated rate. Nearly all the rates are of silanes and germanes, and none is of Mo, W, Ru, Rh or Ir, nor of an exchange between centres, a silylation, an addition to an oxo or a transfer of O.", "In 47 random cases with a rate, most of them small, a separate search from other random starts gave one over ten times higher in 1 (2%), by 300,000 times, and over ten times lower in 2.", "DFT refines only the potential's lowest saddle for a stage, unless that fails. "], "molecules": {"Sn(N(CH3)2)4": {"spin": "singlet", "reacting_bonds": ["C–H 1.11 Å, order 0.95"], "charges_e": ["Sn +0.66", "C -0.07"], "dipole_D": 0.01, "symmetry_number": 4}, "OH": {"spin": "doublet", "dipole_D": 1.75, "symmetry_number": 1}, "Sn(CH3NCH2)(N(CH3)2)3": {"spin": "doublet", "charges_e": ["Sn +0.67"], "dipole_D": 1.16, "symmetry_number": 1}, "H2O": {"spin": "singlet", "reacting_bonds": ["O–H 0.96 Å, order 1.00"], "dipole_D": 2.05, "symmetry_number": 2}}, "reaction_enthalpy_at_298_K_kJ_mol": {"ωB97M-V": -115.5, "PW6B95-D3(BJ)": -117.8, "PBE0-D3(BJ)": -116.3, "r²SCAN-D4": -120.4, "range": "4.9 kJ/mol, 4% of their mean size", "signs": "agree"}, "of_which_zero_point_kJ_mol": -2.6, "reaction_entropy_at_298_K_J_mol_K": 30.2, "ωB97M-V_reaction_free_energy_at_1_bar_kJ_mol": {"100 °C": -126.9, "200 °C": -130.2, "300 °C": -133.6, "400 °C": -137.0}, "paths": [{"whole_spin": "doublet", "tries": 88, "path": "The lowest found. A lower one may exist.", "stages": [{"no_barrier": "On the potential the free reactants can fall together into the products' complex with no barrier. ωB97X-D3(BJ) single points at 17 places on that approach, from +6 to -129 kJ/mol over those molecules in their lowest spins, show none over 4 kJ/mol, though one between two of them wouldn't show, and that functional and basis tend to bind more than ωB97M-V does."}], "lowest_complexes_found": [{"what": "the reactants' complex", "enthalpy_over_the_free_reactants_at_298_K_kJ_mol": {"ωB97M-V": -170.5, "PW6B95-D3(BJ)": -172.1, "PBE0-D3(BJ)": -168.1, "r²SCAN-D4": -191.0, "range": "22.9 kJ/mol, 13% of their mean size", "signs": "agree"}, "entropy_at_298_K_J_mol_K": -120.7, "parting": ["C–H 1.10 Å, order 0.95"], "forming": ["O–H 2.43 Å, order 0.00"], "other_bonds_between_the_two": ["Sn–O 1.98 Å, order 0.97"], "charge_on_the_first_reactants_atoms_e": 0.26, "spin_on_them": 1.0}]}], "rates": {"no_saddle": "The methods enter only by the reaction's free energy, so their agreement says nothing of the rate's error.", "°C": [100, 200, 300, 400], "log10_rate_constant_cm3_per_molecule_and_s": {"hard spheres": [-9.3, -9.2, -9.2, -9.1]}, "ωB97M-V_log10_chance_per_collision": [0.0, 0.0, 0.0, 0.0], "ωB97M-V_limited_at_300_°C_by": "the reactants' meeting, so this is only a ceiling, and the need to line up can make the real rate far lower"}, "run_times": ["search over shapes, conformers and spins, with the learned potential OrbMol-v2, 2 runs (36 to 37 atoms): 261 to 274 s each on 16 vCPUs (AMD EPYC).", "ωB97X-D3(BJ) relaxations and vibrations, and single points in four functionals, in PySCF, 2 runs (36 to 37 atoms): 5,681 to 10,708 s each on 16 vCPUs (AMD EPYC).", "search over shapes, conformers and spins, with the learned potential OrbMol-v2, 2 runs (2 to 3 atoms): 9 to 13 s each on 4 vCPUs (Intel Xeon).", "ωB97X-D3(BJ) relaxations and vibrations, and single points in four functionals, in PySCF, 2 runs (2 to 3 atoms): 7 to 18 s each on 4 vCPUs (AMD EPYC).", "search for a reaction's path, with the learned potential OrbMol-v2 (39 atoms): 2,216 s on 16 vCPUs (AMD EPYC).", "ωB97X-D3(BJ) single points along a path, in PySCF (39 atoms): 2,076 s on 32 vCPUs (Intel Xeon).", "ωB97X-D3(BJ) relaxation of a complex, its vibrations, and single points in four functionals, in PySCF (39 atoms): 5,107 s on 32 vCPUs (AMD EPYC)."]}